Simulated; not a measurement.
{"subject": "Diffusion of the Ru vacancy along the Σ5 (310)[001] symmetric tilt boundary of RuAl (CsCl type)", "series": ["Vacancies, alone or with a guest, diffusing along the Σ5 (310)[001] symmetric tilt boundary of RuAl (CsCl type), in which the moving element changes", "Diffusion of the Ru vacancy along grain boundaries of RuAl (CsCl type), in which the boundary changes"], "method": "Plane-wave PAW r²SCAN, at a cutoff of 450 eV, with no spin–orbit coupling, zero-point energy, tunnelling or entropy. The periodic cell has 156 sites and one defect, 8.9 Å from its images. Its size is fixed, as are the atoms at its second boundary, 12.5 Å away. The perfect crystal's cell has 128 sites, and meshes that are about as dense. A learned potential proposed the defect's forms and the hops between them, some of several atoms at once, within about 4.5 Å of the boundary. An optimiser of ours then relaxed on r²SCAN's forces the forms that might be lowest, and the forms and saddles of the lowest routes, aiming at 0.03 eV/Å, on 4 k-points and with a Gaussian smearing of 0.25 eV. Those runs had no spin. Each relaxed hop was traced from end to end, in steps that move no atom by more than about 1 Å, so a short one may have no points but its ends and its top. No frequencies were calculated. Each energy is a single point on 26 k-points, with a search for lower electronic states, extrapolated from a smearing of 0.15 eV. There the program solves a few k-points and interpolates to the rest, and the search's trials take a coarser mesh. The other methods are such single points on r²SCAN's deciding structures, on 26 k-points, scaled to their own volume of RuAl: PBEsol (360 eV, lengths × 0.9975) and RPBE (360 eV, lengths × 1.0131). Lengths, charges and moments are r²SCAN's. A route is a chain of hops that carries the defect on without end, at least partly along the named direction, and its migration barrier is its highest point over that defect's lowest form. Either element could hop into the vacancy, making antisites near it (up to three in the search's starts), so the defect is any such group that lacks one Ru atom, and it travels whole. Routes that need a second vacancy are left out. The clean boundary has the crystal's composition, and a strongly bound defect may mean that a real one doesn't. Each migration barrier counts from the lowest state in its own cell, so where the boundary binds the mover it can have a higher one than the crystal and still carry more.", "known_errors": "In random cases without a gap, a second search, twice as hard and on another potential, changed the easiest direction's value by 0.03 eV on average (2% of the mean value), and by over 0.1 eV in 4 of 32, and the other direction's by 0.02 eV on average (1% of the mean value), and by over 0.1 eV in 3 of 32. In tests, mostly of metals' grain boundaries, a new search in a cell of about twice the area changed the easiest direction's value by 0.15 eV on average (8% of the mean value), and by over 0.1 eV in 7 of 12, and the other direction's by 0.13 eV on average (6% of the mean value), and by over 0.1 eV in 3 of 11. One ordered boundary or interface at 0 K isn't a real one, which is more disordered and has many routes. ", "lab_check": "Too few measurements could be compared to pass or fail our migration barriers in conducting compounds. The mean error of r²SCAN was 1.56 eV for 3 loosely measured activation energies of guests in films of TiN (205% of their size, with all of ours too high). Such measurements disagree widely, and a film may have open gaps between its grains.", "clean_boundary": {"method": "r²SCAN", "crystal": "CsCl type", "sigma": 5, "disorientation_deg": 36.87, "energy_J_m2": 1.424, "excess_volume_A": 0.25, "work_of_separation_J_m2": 3.66, "roomiest_hole_radius_A": 2.05, "roomiest_hole_radius_in_the_bulk_A": 1.67, "repeat_in_coincidence_cells": 1, "found_by": "A search of 759 trials on interatomic potentials, ranked by the learned PET-MAD, varied the grains' slide, the boundary's number of atoms and its repeat, at the crystal's composition. r²SCAN relaxed the lowest candidates, and this is the lowest of those that ended soundly, or the simplest that ties with it."}, "in_the_perfect_crystal": [{"defect": "the Ru vacancy", "searched": {"PET-MAD": {"starts": 131, "forms": 74, "paths": 24}, "r²SCAN": {"forms": 8, "paths": 1}}, "forms": [{"form": "A", "emptiest_Ru_site_before_it_was_emptied": {"neighbours_A": {"Al": [2.58, 2.58, 2.58, 2.58, 2.58, 2.58, 2.58, 2.58], "Ru": [2.98, 2.98, 2.98, 2.98, 2.98, 2.98]}, "next_atom_beyond_those_A": 4.22, "Voronoi_volume_A3": 13.3}, "nearest_atom_to_that_site_now_A": 2.6, "over_the_lowest_form_eV": {"r²SCAN": 0.0}}, {"form": "B", "antisites": ["Al on Ru, 4.2 Å from the empty site", "Ru on Al, 2.6 Å from the empty site"], "element_of_the_empty_site": "Ru", "emptiest_Ru_site_before_it_was_emptied": {"neighbours_A": {"Al": [2.58, 2.58, 2.58, 2.58, 2.58, 2.58, 2.58, 2.58], "Ru": [2.98, 2.98, 2.98, 2.98, 2.98, 2.98]}, "next_atom_beyond_those_A": 4.22, "Voronoi_volume_A3": 13.3}, "nearest_atom_to_that_site_now_A": 2.35, "over_the_lowest_form_eV": {"r²SCAN": 1.75}}, {"form": "C", "antisites": ["Al on Ru, 3.0 Å from the empty site", "Ru on Al, 4.9 Å from the empty site"], "element_of_the_empty_site": "Ru", "emptiest_Ru_site_before_it_was_emptied": {"neighbours_A": {"Al": [2.58, 2.58, 2.58, 2.58, 2.58, 2.58, 2.58, 2.58], "Ru": [2.98, 2.98, 2.98, 2.98, 2.98, 2.98]}, "next_atom_beyond_those_A": 4.22, "Voronoi_volume_A3": 13.3}, "nearest_atom_to_that_site_now_A": 2.6, "over_the_lowest_form_eV": {"r²SCAN": 1.79}}, {"form": "D", "antisites": ["Al on Ru, 3.0 Å from the empty site", "Ru on Al, 2.6 Å from the empty site"], "element_of_the_empty_site": "Ru", "emptiest_Ru_site_before_it_was_emptied": {"neighbours_A": {"Al": [2.58, 2.58, 2.58, 2.58, 2.58, 2.58, 2.58, 2.58], "Ru": [2.98, 2.98, 2.98, 2.98, 2.98, 2.98]}, "next_atom_beyond_those_A": 4.22, "Voronoi_volume_A3": 13.3}, "nearest_atom_to_that_site_now_A": 2.43, "over_the_lowest_form_eV": {"r²SCAN": 1.82}}, {"form": "E", "antisites": ["Al on Ru, 3.0 Å from the empty site", "Ru on Al, 2.6 Å from the empty site"], "element_of_the_empty_site": "Ru", "emptiest_Ru_site_before_it_was_emptied": {"neighbours_A": {"Al": [2.58, 2.58, 2.58, 2.58, 2.58, 2.58, 2.58, 2.58], "Ru": [2.98, 2.98, 2.98, 2.98, 2.98, 2.98]}, "next_atom_beyond_those_A": 4.22, "Voronoi_volume_A3": 13.3}, "nearest_atom_to_that_site_now_A": 2.35, "over_the_lowest_form_eV": {"r²SCAN": 1.84}}, {"form": "F", "antisites": ["Al on Ru, 5.2 Å from the empty site", "Ru on Al, 4.9 Å from the empty site"], "element_of_the_empty_site": "Ru", "emptiest_Ru_site_before_it_was_emptied": {"neighbours_A": {"Al": [2.58, 2.58, 2.58, 2.58, 2.58, 2.58, 2.58, 2.58], "Ru": [2.98, 2.98, 2.98, 2.98, 2.98, 2.98]}, "next_atom_beyond_those_A": 4.22, "Voronoi_volume_A3": 13.3}, "nearest_atom_to_that_site_now_A": 2.41, "over_the_lowest_form_eV": {"r²SCAN": 1.91}}, {"form": "G", "antisites": ["Al on Ru, 5.2 Å from the empty site", "Ru on Al, 2.6 Å from the empty site"], "element_of_the_empty_site": "Ru", "emptiest_Ru_site_before_it_was_emptied": {"neighbours_A": {"Al": [2.58, 2.58, 2.58, 2.58, 2.58, 2.58, 2.58, 2.58], "Ru": [2.98, 2.98, 2.98, 2.98, 2.98, 2.98]}, "next_atom_beyond_those_A": 4.22, "Voronoi_volume_A3": 13.3}, "nearest_atom_to_that_site_now_A": 2.3, "over_the_lowest_form_eV": {"r²SCAN": 1.95}}, {"form": "H", "antisites": ["Al on Ru, 5.2 Å from the empty site", "Ru on Al, 2.6 Å from the empty site"], "element_of_the_empty_site": "Ru", "emptiest_Ru_site_before_it_was_emptied": {"neighbours_A": {"Al": [2.58, 2.58, 2.58, 2.58, 2.58, 2.58, 2.58, 2.58], "Ru": [2.98, 2.98, 2.98, 2.98, 2.98, 2.98]}, "next_atom_beyond_those_A": 4.22, "Voronoi_volume_A3": 13.3}, "nearest_atom_to_that_site_now_A": 2.32, "over_the_lowest_form_eV": {"r²SCAN": 2.03}}], "main_hops": [{"hop": 1, "between_forms": ["A", "A"], "atoms_that_move_A": [["Ru", 2.97]], "Ru_at_the_top": {"neighbours_A": {"Al": [2.38, 2.38, 2.38, 2.38]}, "next_atom_beyond_those_A": 3.29, "Voronoi_volume_A3": 17.7, "Bader_charge_e": -1.57}, "top_over_its_two_ends_eV": {"r²SCAN": [2.11, 2.11]}, "top_over_the_lowest_form_eV": {"r²SCAN": 2.11}}], "lowest_route_in_any_direction": {"hops_in_a_repeat": 1, "repeat_A": 2.98, "highest_hop": 1, "migration_barrier_eV": {"r²SCAN": 2.11, "PBEsol": 2.19, "RPBE": 1.96}}}], "at_the_boundary": [{"defect": "the Ru vacancy", "searched": {"PET-MAD": {"starts": 794, "forms": 261, "paths": 148}, "r²SCAN": {"forms": 10, "paths": 5, "further_tops_looked_at": 1}}, "forms": [{"form": "A", "emptiest_Ru_site_before_it_was_emptied": {"height_A": 0.3, "neighbours_A": {"Al": [2.41, 2.44, 2.7], "Ru": [2.57, 2.57, 2.77, 2.77, 2.98, 2.98]}, "next_atom_beyond_those_A": 3.18, "Voronoi_volume_A3": 15.1}, "nearest_atom_to_that_site_now_A": 2.08, "over_the_lowest_form_eV": {"r²SCAN": 0.0}}, {"form": "B", "emptiest_Ru_site_before_it_was_emptied": {"height_A": 1.69, "neighbours_A": {"Al": [2.5, 2.5, 2.54, 2.54, 2.68, 2.68], "Ru": [2.57, 2.57, 2.9, 2.96, 2.98, 2.98, 3.08]}, "next_atom_beyond_those_A": 3.55, "Voronoi_volume_A3": 13.3}, "nearest_atom_to_that_site_now_A": 2.26, "over_the_lowest_form_eV": {"r²SCAN": 0.54}}, {"form": "C", "emptiest_Ru_site_before_it_was_emptied": {"height_A": 2.54, "neighbours_A": {"Al": [2.52, 2.52, 2.54, 2.54, 2.61, 2.61, 2.66, 2.66], "Ru": [2.98, 2.98, 3.08, 3.08, 3.09]}, "next_atom_beyond_those_A": 3.63, "Voronoi_volume_A3": 13.9}, "nearest_atom_to_that_site_now_A": 2.39, "over_the_lowest_form_eV": {"r²SCAN": 0.67}}, {"form": "D", "antisites": ["Al on Ru, 4.6 Å from the empty site", "Ru on Al, 2.5 Å from the empty site"], "element_of_the_empty_site": "Ru", "emptiest_Ru_site_before_it_was_emptied": {"height_A": 2.33, "neighbours_A": {"Al": [2.45, 2.45, 2.46, 2.46, 2.55, 2.55, 2.63, 2.63]}, "next_atom_beyond_those_A": 2.91, "Voronoi_volume_A3": 12.7}, "nearest_atom_to_that_site_now_A": 2.03, "over_the_lowest_form_eV": {"r²SCAN": 0.73}}, {"form": "E", "emptiest_Ru_site_before_it_was_emptied": {"height_A": 3.68, "neighbours_A": {"Al": [2.44, 2.44, 2.55, 2.55, 2.58, 2.58, 2.58, 2.58]}, "next_atom_beyond_those_A": 2.9, "Voronoi_volume_A3": 12.8}, "nearest_atom_to_that_site_now_A": 2.28, "over_the_lowest_form_eV": {"r²SCAN": 0.76}}, {"form": "F", "antisites": ["Al on Ru, 4.7 Å from the empty site"], "element_of_the_empty_site": "Al", "emptiest_Al_site_before_it_was_emptied": {"height_A": 0.56, "neighbours_A": {"Ru": [2.46, 2.46, 2.59, 2.59, 3.17, 3.17], "Al": [2.65, 2.72, 2.76, 2.85, 2.98, 2.98]}, "next_atom_beyond_those_A": 3.63, "Voronoi_volume_A3": 15.2}, "nearest_atom_to_that_site_now_A": 2.4, "over_the_lowest_form_eV": {"r²SCAN": 0.78}}, {"form": "G", "emptiest_Ru_site_before_it_was_emptied": {"height_A": 0.3, "neighbours_A": {"Al": [2.41, 2.44, 2.7], "Ru": [2.57, 2.57, 2.77, 2.77, 2.98, 2.98]}, "next_atom_beyond_those_A": 3.18, "Voronoi_volume_A3": 15.1}, "nearest_atom_to_that_site_now_A": 1.51, "host_atoms_well_off_their_sites": 1, "over_the_lowest_form_eV": {"r²SCAN": 0.91}}, {"form": "H", "emptiest_Ru_site_before_it_was_emptied": {"height_A": 4.49, "neighbours_A": {"Al": [2.57, 2.57, 2.57, 2.57, 2.59, 2.59, 2.59, 2.59], "Ru": [2.9, 2.93, 2.98, 2.98, 3.02, 3.06]}, "next_atom_beyond_those_A": 4.16, "Voronoi_volume_A3": 13.2}, "nearest_atom_to_that_site_now_A": 2.58, "over_the_lowest_form_eV": {"r²SCAN": 0.98}}], "main_hops": [{"hop": 1, "between_forms": ["A", "G"], "atoms_that_move_A": [["Ru", 1.66]], "Ru_at_the_top": {"height_A": 0.35, "neighbours_A": {"Ru": [2.34, 2.88, 2.99], "Al": [2.48, 2.51, 2.7, 2.8, 2.81]}, "next_atom_beyond_those_A": 3.01, "Voronoi_volume_A3": 16.0, "Bader_charge_e": -1.08, "moment_muB": 0.72}, "top_over_its_two_ends_eV": {"r²SCAN": [1.03, 0.12]}, "top_over_the_lowest_form_eV": {"r²SCAN": 1.03}}, {"hop": 2, "between_forms": ["B", "H"], "atoms_that_move_A": [["Ru", 2.78]], "Ru_at_the_top": {"height_A": 3.23, "neighbours_A": {"Al": [2.37, 2.37, 2.42, 2.42]}, "next_atom_beyond_those_A": 3.22, "Voronoi_volume_A3": 17.0, "Bader_charge_e": -1.58}, "top_over_its_two_ends_eV": {"r²SCAN": [1.84, 1.4]}, "top_over_the_lowest_form_eV": {"r²SCAN": 2.38}}, {"hop": 3, "between_forms": ["H", "E"], "atoms_that_move_A": [["Ru", 2.91]], "Ru_at_the_top": {"height_A": 4.03, "neighbours_A": {"Al": [2.42, 2.42, 2.42, 2.43]}, "next_atom_beyond_those_A": 3.0, "Voronoi_volume_A3": 17.4, "Bader_charge_e": -1.46}, "top_over_its_two_ends_eV": {"r²SCAN": [1.75, 1.97]}, "top_over_the_lowest_form_eV": {"r²SCAN": 2.73}}, {"hop": 4, "between_forms": ["B", "C"], "atoms_that_move_A": [["Ru", 3.15]], "Ru_at_the_top": {"height_A": 2.25, "neighbours_A": {"Al": [2.37, 2.37, 2.38, 2.38]}, "next_atom_beyond_those_A": 3.22, "Voronoi_volume_A3": 17.3, "Bader_charge_e": -1.56}, "top_over_its_two_ends_eV": {"r²SCAN": [2.79, 2.66]}, "top_over_the_lowest_form_eV": {"r²SCAN": 3.33}}, {"hop": 5, "between_forms": ["E", "C"], "atoms_that_move_A": [["Ru", 3.11]], "Ru_at_the_top": {"height_A": 3.17, "neighbours_A": {"Al": [2.36, 2.36, 2.37, 2.37]}, "next_atom_beyond_those_A": 3.2, "Voronoi_volume_A3": 17.6, "Bader_charge_e": -1.6}, "top_over_its_two_ends_eV": {"r²SCAN": [2.69, 2.77]}, "top_over_the_lowest_form_eV": {"r²SCAN": 3.45}}], "lowest_route_along_[001]": {"hops_in_a_repeat": 2, "repeat_A": {"[001]": 2.98, "[1-30]": 0.0}, "highest_hop": 1, "migration_barrier_eV": {"r²SCAN": 1.03, "PBEsol": 0.92, "RPBE": 0.85}}, "lowest_route_along_[1-30]": {"hops_in_a_repeat": 4, "repeat_A": {"[001]": 0.0, "[1-30]": 9.43}, "highest_hop": 5, "migration_barrier_eV": {"r²SCAN": 3.45, "PBEsol": 3.35, "RPBE": 3.13}}}], "result": {"in the perfect crystal": {"migration_barrier_eV": {"r²SCAN": 2.11, "PBEsol": 2.19, "RPBE": 1.96}}, "along [001]": {"migration_barrier_eV": {"r²SCAN": 1.03, "PBEsol": 0.92, "RPBE": 0.85}}, "along [1-30]": {"migration_barrier_eV": {"r²SCAN": 3.45, "PBEsol": 3.35, "RPBE": 3.13}}, "segregation_energy_eV_negative_if_bound": {"r²SCAN": -0.9, "PBEsol": -0.88, "RPBE": -0.85}, "easiest_top_over_the_lowest_state_in_the_perfect_crystal_eV": {"r²SCAN": 0.13, "PBEsol": 0.04, "RPBE": 0.0}, "easiest_direction_less_the_perfect_crystal_eV": {"r²SCAN": -1.08, "PBEsol": -1.28, "RPBE": -1.12}, "agreement": "The methods agree on the sign. In r²SCAN, PBEsol and RPBE the migration barrier is lower along the boundary. They span 0.20 eV, or 16% of the largest.", "with_the_segregation_energy_counted": {"about": "That difference plus the segregation energy is the change in the activation energy of the flux that this defect carries, while it's dilute and in equilibrium with the perfect crystal. A strongly bound one soon fills its sites, and then gains less. Another defect may carry more.", "easiest_direction_less_the_perfect_crystal_eV": {"r²SCAN": -1.98, "PBEsol": -2.16, "RPBE": -1.96}, "agreement": "The methods agree on the sign. In r²SCAN, PBEsol and RPBE that flux has a lower activation energy along the boundary. They span 0.20 eV, or 9% of the largest."}, "log10_rates": {"about": "The common logarithm of (kT/h) exp(−E/kT), per second, with that migration barrier as E. The prefactor is assumed, and entropies and correlation are left out, so it may be off by a few powers of ten. It's for a defect that is already there.", "at_100_C": {"easiest direction": {"r²SCAN": -1.0, "PBEsol": 0.5, "RPBE": 1.4, "spread": 2.4}, "perfect crystal": {"r²SCAN": -15.6, "PBEsol": -16.7, "RPBE": -13.6, "spread": 3.1}}, "at_400_C": {"easiest direction": {"r²SCAN": 5.4, "PBEsol": 6.3, "RPBE": 6.8, "spread": 1.4}, "perfect crystal": {"r²SCAN": -2.7, "PBEsol": -3.2, "RPBE": -1.5, "spread": 1.7}}}}, "structures": {"of": "the Ru vacancy, at the boundary, relaxed in r²SCAN", "cell_A": [[8.9491, 0.0, 0.0], [0.0, 9.4332, 0.0], [0.0, 0.0, 25.0331]], "boundary_at_z_A": 12.52, "symbols": "Al Al Al Al Al Al Al Al Al Al Al Al Ru Ru Ru Ru Ru Ru Ru Ru Ru Ru Ru Ru Al Al Al Al Al Al Al Al Al Al Al Al Al Al Al Al Al Al Al Al Al Al Al Al Al Al Al Al Al Al Al Al Al Al Al Al Al Al Al Al Al Al Al Al Al Al Al Al Al Al Al Al Al Al Al Al Al Al Al Al Al Al Al Al Al Al Ru Ru Ru Ru Ru Ru Ru Ru Ru Ru Ru Ru Ru Ru Ru Ru Ru Ru Ru Ru Ru Ru Ru Ru Ru Ru Ru Ru Ru Ru Ru Ru Ru Ru Ru Ru Ru Ru Ru Ru Ru Ru Ru Ru Ru Ru Ru Ru Ru Ru Ru Ru Ru Ru Ru Ru Ru Ru Ru Ru Ru Ru Ru Ru Ru", "lowest_form_A": [[0.0, 4.1, 0.86], [0.0, 0.98, 1.96], [0.0, 8.63, 23.53], [0.0, 1.79, 24.47], [2.98, 4.1, 0.86], [2.98, 0.98, 1.96], [2.98, 8.63, 23.53], [2.98, 1.79, 24.47], [5.97, 4.1, 0.86], [5.97, 0.98, 1.96], [5.97, 8.63, 23.53], [5.97, 1.79, 24.47], [1.49, 8.68, 0.61], [1.49, 5.92, 1.69], [1.49, 3.82, 23.87], [0.0, 6.54, 24.73], [4.47, 8.68, 0.61], [4.47, 5.92, 1.69], [4.47, 3.82, 23.87], [2.98, 6.54, 24.73], [7.46, 8.68, 0.61], [7.46, 5.92, 1.69], [7.46, 3.82, 23.87], [5.97, 6.54, 24.73], [0.0, 7.76, 2.64], [0.0, 4.83, 3.63], [0.0, 2.06, 4.55], [0.0, 8.59, 5.56], [0.0, 5.83, 6.39], [0.0, 2.94, 7.42], [0.0, 0.19, 8.33], [0.0, 6.68, 9.34], [0.0, 3.95, 10.22], [0.0, 1.09, 11.17], [0.0, 7.78, 12.0], [0.0, 5.28, 13.29], [0.0, 8.37, 14.52], [0.0, 1.61, 15.01], [0.0, 4.55, 16.08], [0.0, 7.35, 17.06], [0.0, 0.84, 18.06], [0.0, 3.59, 18.86], [0.0, 6.51, 19.9], [0.0, 9.3, 20.82], [0.0, 2.81, 21.81], [0.0, 5.48, 22.52], [2.98, 7.76, 2.64], [2.98, 4.83, 3.63], [2.99, 2.06, 4.55], [2.98, 8.59, 5.56], [2.97, 5.83, 6.4], [2.99, 2.95, 7.41], [2.99, 0.17, 8.32], [2.96, 6.69, 9.32], [2.98, 4.03, 10.02], [2.97, 0.86, 11.03], [2.96, 7.75, 11.98], [2.98, 5.32, 13.36], [3.02, 8.37, 14.51], [2.93, 1.61, 15.07], [2.92, 4.56, 16.1], [2.98, 7.35, 17.06], [2.98, 0.84, 18.07], [2.98, 3.59, 18.86], [2.99, 6.5, 19.89], [2.98, 9.3, 20.81], [2.98, 2.81, 21.81], [2.98, 5.47, 22.52], [5.96, 7.76, 2.64], [5.97, 4.83, 3.63], [5.96, 2.06, 4.55], [5.97, 8.59, 5.56], [5.98, 5.83, 6.4], [5.96, 2.95, 7.41], [5.97, 0.17, 8.32], [5.99, 6.69, 9.32], [5.98, 4.03, 10.02], [5.98, 0.86, 11.03], [5.99, 7.75, 11.98], [5.98, 5.32, 13.36], [5.94, 8.37, 14.51], [6.02, 1.61, 15.07], [6.03, 4.56, 16.1], [5.97, 7.35, 17.06], [5.97, 0.84, 18.07], [5.97, 3.59, 18.86], [5.96, 6.5, 19.89], [5.97, 9.3, 20.81], [5.97, 2.81, 21.81], [5.97, 5.47, 22.52], [1.49, 2.97, 2.56], [1.49, 0.12, 3.7], [1.49, 6.74, 4.5], [1.49, 3.9, 5.51], [1.49, 1.09, 6.44], [1.49, 7.68, 7.43], [1.47, 4.87, 8.29], [1.5, 2.06, 9.36], [1.47, 8.59, 10.19], [1.51, 5.73, 11.34], [1.54, 0.39, 13.1], [1.48, 3.46, 14.1], [1.49, 6.42, 15.04], [1.49, 9.28, 16.21], [1.48, 2.65, 16.96], [1.49, 5.5, 17.98], [1.49, 8.35, 18.95], [1.49, 1.78, 19.92], [1.49, 4.58, 20.74], [1.49, 7.43, 21.87], [1.49, 0.95, 22.7], [4.47, 2.97, 2.56], [4.47, 0.12, 3.7], [4.47, 6.74, 4.51], [4.47, 3.91, 5.51], [4.48, 1.09, 6.45], [4.48, 7.67, 7.42], [4.48, 4.9, 8.26], [4.48, 2.07, 9.41], [4.48, 8.54, 10.19], [4.48, 5.66, 11.36], [3.15, 2.95, 12.2], [4.48, 0.72, 13.13], [4.48, 3.47, 14.3], [4.48, 6.39, 15.07], [4.48, 9.3, 16.22], [4.48, 2.66, 16.96], [4.48, 5.5, 17.98], [4.47, 8.35, 18.94], [4.47, 1.78, 19.92], [4.47, 4.58, 20.74], [4.47, 7.43, 21.86], [4.47, 0.95, 22.7], [7.46, 2.97, 2.56], [7.46, 0.12, 3.7], [7.46, 6.74, 4.5], [7.46, 3.9, 5.51], [7.46, 1.09, 6.44], [7.46, 7.68, 7.42], [7.49, 4.87, 8.28], [7.45, 2.06, 9.36], [7.49, 8.59, 10.19], [7.44, 5.73, 11.34], [5.8, 2.95, 12.2], [7.42, 0.39, 13.1], [7.47, 3.46, 14.09], [7.47, 6.41, 15.04], [7.46, 9.28, 16.21], [7.47, 2.65, 16.96], [7.46, 5.5, 17.98], [7.46, 8.35, 18.95], [7.46, 1.78, 19.92], [7.46, 4.58, 20.74], [7.46, 7.43, 21.86], [7.46, 0.95, 22.7]], "top_of_the_easiest_route_A": [[0.0, 4.1, 0.86], [0.0, 0.98, 1.96], [0.0, 8.63, 23.53], [0.0, 1.79, 24.47], [2.98, 4.1, 0.86], [2.98, 0.98, 1.96], [2.98, 8.63, 23.53], [2.98, 1.79, 24.47], [5.97, 4.1, 0.86], [5.97, 0.98, 1.96], [5.97, 8.63, 23.53], [5.97, 1.79, 24.47], [1.49, 8.68, 0.61], [1.49, 5.92, 1.69], [1.49, 3.82, 23.87], [0.0, 6.54, 24.73], [4.47, 8.68, 0.61], [4.47, 5.92, 1.69], [4.47, 3.82, 23.87], [2.98, 6.54, 24.73], [7.46, 8.68, 0.61], [7.46, 5.92, 1.69], [7.46, 3.82, 23.87], [5.97, 6.54, 24.73], [0.0, 7.76, 2.64], [0.01, 4.84, 3.63], [0.01, 2.07, 4.54], [0.01, 8.61, 5.56], [0.02, 5.84, 6.42], [0.02, 2.98, 7.41], [0.02, 0.23, 8.32], [0.02, 6.74, 9.33], [0.06, 3.96, 10.34], [0.03, 1.21, 11.22], [0.02, 7.84, 11.98], [0.03, 5.23, 13.23], [-0.04, 8.29, 14.53], [-0.07, 1.5, 15.04], [-0.08, 4.58, 16.18], [-0.02, 7.31, 17.07], [-0.02, 0.8, 18.06], [-0.02, 3.57, 18.86], [-0.01, 6.48, 19.9], [-0.01, 9.28, 20.81], [-0.01, 2.8, 21.8], [-0.01, 5.47, 22.52], [2.99, 7.76, 2.65], [2.99, 4.84, 3.63], [3.0, 2.07, 4.54], [3.0, 8.61, 5.56], [2.98, 5.84, 6.42], [3.0, 3.0, 7.41], [3.0, 0.22, 8.32], [2.98, 6.75, 9.32], [3.04, 4.03, 10.15], [3.04, 1.04, 11.08], [2.99, 7.84, 11.97], [2.93, 5.26, 13.26], [3.0, 8.3, 14.52], [2.98, 1.54, 15.04], [3.0, 4.54, 16.12], [2.96, 7.31, 17.06], [2.97, 0.81, 18.06], [2.97, 3.57, 18.86], [2.97, 6.48, 19.89], [2.98, 9.28, 20.81], [2.98, 2.8, 21.8], [2.98, 5.47, 22.52], [5.97, 7.76, 2.65], [5.97, 4.84, 3.63], [5.98, 2.07, 4.54], [5.98, 8.61, 5.56], [6.0, 5.84, 6.43], [5.99, 3.0, 7.4], [5.99, 0.2, 8.31], [6.0, 6.75, 9.31], [5.99, 4.07, 10.08], [5.99, 0.91, 11.02], [5.99, 7.82, 11.95], [5.95, 5.3, 13.32], [5.92, 8.32, 14.5], [5.95, 1.59, 15.05], [5.94, 4.48, 16.04], [5.94, 7.3, 17.04], [5.95, 0.81, 18.07], [5.95, 3.56, 18.86], [5.95, 6.49, 19.91], [5.95, 9.28, 20.81], [5.96, 2.8, 21.8], [5.96, 5.46, 22.52], [1.5, 2.98, 2.56], [1.5, 0.12, 3.69], [1.5, 6.75, 4.51], [1.5, 3.92, 5.51], [1.51, 1.12, 6.43], [1.5, 7.71, 7.43], [1.49, 4.9, 8.33], [1.51, 2.11, 9.35], [1.49, 8.7, 10.19], [1.51, 5.84, 11.27], [1.5, 0.32, 13.13], [1.39, 3.45, 14.39], [1.47, 6.33, 15.04], [1.48, 9.25, 16.2], [1.47, 2.61, 16.94], [1.48, 5.47, 17.99], [1.48, 8.33, 18.95], [1.48, 1.76, 19.91], [1.48, 4.57, 20.75], [1.48, 7.42, 21.87], [1.49, 0.94, 22.69], [4.48, 2.98, 2.56], [4.48, 0.13, 3.7], [4.48, 6.75, 4.52], [4.49, 3.93, 5.51], [4.49, 1.12, 6.44], [4.49, 7.7, 7.42], [4.49, 4.92, 8.3], [4.52, 2.1, 9.33], [4.48, 8.63, 10.17], [4.5, 5.82, 11.33], [1.96, 3.0, 12.17], [4.49, 0.51, 13.1], [4.37, 3.41, 14.07], [4.45, 6.34, 15.02], [4.46, 9.24, 16.22], [4.45, 2.62, 16.94], [4.47, 5.47, 17.98], [4.46, 8.32, 18.94], [4.46, 1.76, 19.91], [4.46, 4.57, 20.75], [4.47, 7.42, 21.87], [4.47, 0.94, 22.7], [7.46, 2.98, 2.56], [7.46, 0.13, 3.7], [7.47, 6.75, 4.51], [7.47, 3.93, 5.51], [7.47, 1.12, 6.44], [7.48, 7.7, 7.42], [7.52, 4.9, 8.33], [7.48, 2.11, 9.36], [7.52, 8.66, 10.18], [7.45, 5.8, 11.34], [6.03, 2.93, 12.26], [7.43, 0.39, 13.11], [7.49, 3.44, 14.17], [7.44, 6.35, 15.02], [7.42, 9.23, 16.22], [7.44, 2.61, 16.96], [7.41, 5.48, 18.0], [7.44, 8.32, 18.95], [7.45, 1.76, 19.91], [7.44, 4.57, 20.75], [7.45, 7.42, 21.87], [7.45, 0.94, 22.7]]}, "run_times": ["search for forms and paths on the learned potential PET-MAD (155 atoms): 2,329 s on 16 vCPUs (Intel Xeon).", "r²SCAN relaxations of forms, paths and saddles in the DFT code, 18 runs (127 to 155 atoms): 154 to 1,284 s each on 8 vCPUs (AMD EPYC, Intel Xeon).", "search for forms and paths on the learned potential PET-MAD, 6 runs (127 to 155 atoms): 3 to 650 s each on 8 vCPUs (AMD EPYC, Intel Xeon).", "r²SCAN single point, with a search for lower electronic states, in the DFT code, 24 runs (127 to 156 atoms): 28 to 61 s each on one H200.", "PBEsol stresses of the perfect crystal, for its lattice, in the DFT code (2 atoms): 5 s on 16 vCPUs (AMD EPYC).", "PBEsol single point, with a search for lower electronic states, in the DFT code, 7 runs (127 to 156 atoms): 17 to 25 s each on one H200.", "RPBE stresses of the perfect crystal, for its lattice, in the DFT code (2 atoms): 5 s on 16 vCPUs (AMD EPYC).", "RPBE single point, with a search for lower electronic states, in the DFT code, 7 runs (127 to 156 atoms): 17 to 30 s each on one H200."]}